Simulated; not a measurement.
{"material": "Pm-3m ScF₃(110) on F-43m BeTe(110)", "family": "junctions of semiconductors and insulators", "design": {"substrate": "BeTe", "film": "ScF3", "fit": 1}, "method": "One abrupt interface between two stoichiometric slabs in vacuum, at 0 K, with the film strained to the substrate. Indices are on the axes of each space group's standard setting. Each crystal was relaxed beforehand in r²SCAN+rVV10 in VASP. The learned potential PET-MAD ranked its faces and endings, and with D3 chose the arrangement, and but for magnetic metals and some other magnets set the film's thinning and inner displacements and each slab's far face, which DFT holds as they are. r²SCAN+rVV10 in our DFT code (PAW, 480 eV, dipole correction) relaxed up to 6 Å on each side of the interface, and the same atoms of each slab alone, for up to three pairs of endings. The values are those of the pair with the highest work of separation less the cost of its two cuts, which is the potential's less what the bare slabs gain in DFT. Band edges are those of the unstrained bulk crystals in HSE06, plus any spin–orbit shift from r²SCAN in VASP, lined up by the atoms' potentials in each slab's middle, and followed to the interface along any field there.", "check_against_measurements": {"summary": "The valence offsets were compared with published measurements on 103 pairs, whatever face was measured, and the conduction offsets on 40, many of them derived from measured gaps. They were 0.91 and 0.93 eV off (root mean square). Half of the valence offsets were within 0.38 eV, but 19 missed by over 1 eV, and the worst by 3.9 eV. Sorted afterwards, those with a face that is said to be made neutral by a partly filled plane, or with a warning of a field, did no better than predicting no change, and those with a gap of over 6 eV were about 1.2 eV off. The work and the dipole are unchecked. About a fifth of the library was added after this comparison: most of its magnets, ordered alloys and semimetals, every crystal of over 24 atoms, and those with Pr, Nd or a noble gas.", "properties": {"valence offset": {"bar": "missed, with a mean error in a change of 0.92 eV, against a bar of 0.35 and 1.76 for predicting no change", "least_change_taken_as_resolved": "0.95 eV"}, "conduction offset": {"bar": "missed, with a mean error in a change of 0.70 eV, against a bar of 0.35 and 1.42 for predicting no change", "least_change_taken_as_resolved": "0.95 eV"}}}, "known_limit": "Our DFT code often warns that a k-mesh, which is shifted off Γ, lacks the crystal's symmetry. For 107 bulk crystals with that warning, the HSE06 gaps were within 0.1 eV of VASP's. Its effect on the slabs is untested.", "warnings": ["Nothing tests how far the two crystals would react in time, or whether this interface could be grown. Other faces, endings or oxygen contents can give very different values."], "caution": "Some of these results are doubtful; see the notes after them.", "substrate": {"formula": "BeTe", "space_group": "F-43m", "lattice_lengths_A": [5.645, 5.645, 5.645], "face": "(110)", "cells_in_the_ending": 1, "outer_planes_before_relaxing": "BeTe, BeTe at 2.0 Å", "on_the_relaxed_bare_face": "each element's outermost atom lies at a depth of 0.0 Å for Te and 0.6 Å for Be", "hse06_gap_eV": 2.38, "r2scan_rvv10_gap_without_spin_orbit_coupling_eV": 2.3, "spin_orbit_coupling_included": true, "bare_ionisation_energy_eV": 5.42, "bare_electron_affinity_eV": 3.03}, "film": {"formula": "ScF3", "space_group": "Pm-3m", "lattice_lengths_A": [4.032, 4.032, 4.032], "face": "(110)", "cells_in_the_ending": 1, "outer_planes_before_relaxing": "F, ScF at 1.4 Å, F₂ at 2.9 Å (the cut goes through a plane of F₂, and leaves it partly filled, with F)", "on_the_relaxed_bare_face": "each element's outermost atom lies at a depth of 0.0 Å for F and 1.7 Å for Sc", "note": "The lattice lengths are the unstrained crystal's, and the bare levels the strained film's.", "hse06_gap_eV": 8.79, "r2scan_rvv10_gap_without_spin_orbit_coupling_eV": 6.98, "spin_orbit_coupling_included": false, "bare_ionisation_energy_eV": 12.64, "bare_electron_affinity_eV": 3.84}, "fit": "1 cell of ScF₃(110) on 1 of BeTe(110), with [001] along [1-10], in 22.5 Å² and 48 atoms; the film is strained by −1.0% and −1.0% in the plane and +1.0% along its normal", "values": {"valence_offset_eV": -6.55, "conduction_offset_eV": -0.14, "work_of_separation_J_per_m2": 1.18, "shortest_distance_across_A": 1.53, "interface_dipole_eV": 0.67, "alignment": "between types I and II, as the two conduction edges are nearly level"}, "standard_errors": {}, "definitions": {"valence_offset_eV": "The film's valence edge less the substrate's.", "conduction_offset_eV": "The film's conduction edge less the substrate's.", "work_of_separation_J_per_m2": "The energy to part the interface into two relaxed slabs, with the film still strained.", "shortest_distance_across_A": "The shortest distance between an atom of the substrate and one of the film.", "interface_dipole_eV": "How far joining raises the film's levels against the substrate's, from where a common vacuum level puts them."}, "search": ["the learned potential PET-MAD, with D3's dispersion, relaxed 32 placings, and has a work of separation of 1.28 J/m² for this one", "BeTe ends, before relaxing and in one cell of its face, in BeTe, BeTe at 2.0 Å", "ScF₃ ends, before relaxing and in one cell of its face, in F, ScF at 1.4 Å, F₂ at 2.9 Å (the cut goes through a plane of F₂, and leaves it partly filled, with F)"], "other_endings": [], "bonding": "shortest distance across 1.53 Å (F–Be, the film's atom first); contacts within 1.17 times their covalent radii and 0.7 Å of both atoms' shortest: F–Be 4.4 per nm² at 1.53 Å, Sc–Te 4.4 per nm² at 3.07 Å", "structure": {"cell_A": [[3.992, 0.0, 0.0], [0.0, 5.645, 0.0], [0.0, 0.0, 53.76]], "symbols": "Be Te Be Te Be Te Be Te Be Te Be Te Be Te Be Te Be Te Be Te F Sc F F F Sc F F F Sc F F F Sc F F F Sc F F F Sc F F F Sc F F", "substrate_atoms": 20, "positions_from_the_learned_potential_A": [[2.0, 2.41, 7.85], [0.01, 1.3, 7.21], [0.0, 0.01, 9.29], [2.0, 4.24, 9.37], [2.0, 2.81, 11.36], [0.0, 1.4, 11.34], [0.0, 0.0, 13.33], [2.0, 4.23, 13.33], [2.0, 2.82, 15.33], [0.0, 1.41, 15.33], [0.0, 0.0, 17.32], [2.0, 4.23, 17.32], [2.0, 2.82, 19.32], [0.0, 1.41, 19.32], [3.99, 5.63, 21.31], [1.99, 4.23, 21.3], [1.99, 2.82, 23.32], [3.99, 1.4, 23.27], [3.86, 0.02, 25.31], [1.96, 4.16, 25.35], [3.05, 1.74, 46.55], [3.05, 2.44, 44.86], [1.06, 2.7, 44.83], [3.05, 4.06, 43.6], [3.05, 1.1, 43.44], [3.05, 5.28, 42.04], [1.06, 5.29, 42.02], [3.05, 1.05, 40.61], [3.05, 3.87, 40.61], [3.05, 2.46, 39.17], [1.06, 2.46, 39.17], [3.05, 3.87, 37.73], [3.05, 1.05, 37.73], [3.05, 5.29, 36.29], [1.06, 5.29, 36.29], [3.05, 1.05, 34.85], [3.05, 3.87, 34.85], [3.05, 2.46, 33.42], [1.06, 2.46, 33.42], [3.05, 3.87, 31.98], [3.05, 1.05, 31.98], [3.05, 5.29, 30.58], [1.06, 5.25, 30.51], [3.02, 1.14, 29.2], [3.08, 4.06, 28.94], [3.04, 2.48, 27.76], [1.06, 2.47, 27.99], [3.62, 1.0, 26.44]], "relaxed_positions_A": [[2.0, 2.41, 7.85], [0.01, 1.3, 7.21], [0.0, 0.01, 9.29], [2.0, 4.24, 9.37], [2.0, 2.81, 11.36], [0.0, 1.4, 11.34], [0.0, 0.0, 13.33], [2.0, 4.23, 13.33], [2.0, 2.82, 15.33], [0.0, 1.41, 15.33], [0.0, 0.0, 17.32], [2.0, 4.23, 17.32], [2.0, 2.82, 19.32], [0.0, 1.41, 19.32], [3.99, 5.64, 21.3], [1.99, 4.23, 21.32], [2.0, 2.82, 23.32], [4.0, 1.4, 23.28], [3.87, 0.03, 25.32], [1.96, 4.17, 25.38], [3.05, 1.78, 46.55], [3.06, 2.48, 44.85], [1.06, 2.74, 44.82], [3.06, 4.1, 43.6], [3.05, 1.13, 43.43], [3.06, 5.32, 42.03], [1.06, 5.33, 42.01], [3.06, 1.09, 40.6], [3.06, 3.91, 40.6], [3.06, 2.5, 39.16], [1.06, 2.5, 39.16], [3.06, 3.91, 37.73], [3.06, 1.09, 37.73], [3.06, 5.32, 36.29], [1.06, 5.32, 36.29], [3.06, 1.09, 34.85], [3.06, 3.91, 34.85], [3.06, 2.5, 33.41], [1.06, 2.5, 33.41], [3.06, 3.91, 31.97], [3.06, 1.09, 31.97], [3.05, 5.33, 30.54], [1.06, 5.28, 30.55], [3.0, 1.18, 29.21], [3.09, 4.08, 28.95], [3.04, 2.52, 27.73], [1.06, 2.5, 28.04], [3.63, 1.02, 26.47]], "largest_force_eV_per_A": 0.056}, "notes_on_the_results": {"warnings": ["ScF₃'s bare levels, and so the dipole, are those of its partly filled plane, and may be far from a real surface's. So may the line-up, where the crystals hardly bond."]}, "run_times": ["structure search with the learned potential PET-MAD and D3 (48 atoms): 171 s on 16 vCPUs (AMD EPYC).", "r²SCAN+rVV10 potentials and edges of a bulk crystal in our DFT code, 2 runs (2 to 4 atoms): 4 to 6 s each on 16 vCPUs (AMD EPYC).", "HSE06 band edges of a bulk crystal in our DFT code, 2 runs (2 to 4 atoms): 5 to 6 s each on 16 vCPUs (AMD EPYC, Intel Xeon).", "r²SCAN+rVV10 relaxation of a slab in our DFT code, 3 runs (20 to 48 atoms): 20 to 120 s each on 16 vCPUs (Intel Xeon).", "r²SCAN+rVV10 single point of a slab in our DFT code, 3 runs (20 to 48 atoms): 12 to 61 s each on 16 vCPUs (Intel Xeon)."]}